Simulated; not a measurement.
{"property": "nucleation of a metal on a surface: a small cluster, flat against heaped", "metal": "In", "atoms": 3, "substrate": "bare InP(110)", "series": ["In clusters on bare InP(110), by the number of atoms", "Clusters of 3 atoms on bare InP(110), by the metal", "Clusters of 3 In atoms, by the substrate"], "slab": "The slab was cut from the bulk crystal, with 5 atomic layers and a bare, relaxed back. The lowest 2 are held. Its cell has 60 atoms.", "method": "Plane-wave PAW DFT, with a dipole correction, a 2×2 k-mesh shifted off Γ and 0.03 eV of Gaussian smearing, from which the energies are extrapolated to none. r²SCAN+rVV10 (cutoff 450 eV) chose the structures. PBEsol (420 eV) and rev-vdW-DF2 (420 eV) relaxed those again wherever they give a value, with no wider search. All are on r²SCAN+rVV10's lattice. In the DFT code each final energy had a search for lower electronic states with collinear spins, which doesn't try every magnetic order. There is no spin–orbit, zero-point or thermal term, and no vibrations were calculated. The free atom is in each method's lowest state, which needn't be the real atom's.", "search": "The learned potentials PET-MAD-S v1.6.0 and PET-OMat-S v1.0.0 (with D3) and a third one relaxed 370 random, grown and altered starts, and any that split or came within 4.3 Å of its periodic image was dropped. r²SCAN+rVV10 at 450 eV on a 1×1 k-mesh shifted off Γ began to relax 9 of their low structures, and went on with 1, of which 1 had the full settings. A potential also chose some of the relaxations' steps, but every structure here ends on DFT's own forces (at most 0.06 eV/Å, or 0.08 in the other relaxed methods).", "definitions": "A cluster is heaped if an atom sits on top of others, or stands over 1.2 Å above one and clearly further from the slab, so an upright one counts. Any other is called flat, and can be tilted, puckered or even three-dimensional. Either may be a saddle. One under which a bond of the slab has parted counts apart, as reacted. Reactions, alloying and defects weren't searched for. But for their difference, the energies are of the lower of flat and heaped, and a positive binding is a gain.", "known_errors": "This method missed our own marks against measurements. In r²SCAN+rVV10, dimers' binding on metals had a median error of 47% (0.09 eV; always guessing the measured median gives 34%), too strong in 6 of 14, with the right sign in 10 of 11 changes over 0.1 eV. Lone atoms' binding, nearly all on metals, had a median error of 26% (0.53 eV; always guessing the measured median gives 15%), too strong in 21 of 26, with the right sign in 48 of 62 changes over 0.1 eV. Whether the flat cluster of six is the lower gave the observed wetting in 50 of 59 pairs, and wrongly said 'wets' in 9 and 'does not wet' in 0, while guessing that metals alone are wetted gets 50. No nitride, silica or passivated face was among these. A search of twice the effort from another seed, on 25 random pairs of this sort, ended over 0.1 eV lower for 8 of 129 structures and as much higher for 1 (by at most 1.2 eV, or 11% of that one's binding against free atoms). It found 6 forms that the first hadn't, and missed 3. With a denser mesh (and a metal one layer thicker) or a wider sheet, the binding per atom of 12 clusters of four against free atoms moved by at most 0.09 eV (2%). Heaped less flat moved by at most 0.11 eV (10% of its mean size), but for one case whose new search missed the lowest heap, by 2.0 eV.", "note": "Its flat form's atoms differ in height by 1.5 Å, so that form isn't a level layer.", "energies_eV": {"binding per atom, against lone adatoms": {"r²SCAN+rVV10": 0.25, "PBEsol": 0.27, "rev-vdW-DF2": 0.21}, "binding of the last atom, against a lone adatom": {"r²SCAN+rVV10": 0.53, "PBEsol": 0.5, "rev-vdW-DF2": 0.43}, "binding per atom, against free atoms": {"r²SCAN+rVV10": 2.37, "PBEsol": 2.39, "rev-vdW-DF2": 2.19}}, "agreement_on_the_sign": {"binding per atom, against lone adatoms": "all 3 methods agree"}, "forms_not_found": {"heaped": "The potentials' search gave no heaped structure, so DFT tried none."}, "structures_in_r²SCAN+rVV10": {"surface_cell_ang": [[12.49, 0.0], [0.0, 11.77]], "flat": {"shape": "planar", "raised_atoms": 0, "distances_between_neighbours_ang": [3.1, 3.16], "each_atom's_nearest_in_the_slab_ang": ["P 2.69, In 2.99, In 3.01", "P 2.86, P 2.87, In 3.03", "P 2.86, In 3.21"], "heights_over_the_clean_slab's_highest_atom_but_H_ang": [0.93, 1.15, 2.47], "largest_move_of_a_slab_atom_but_H_ang": 0.62, "bader_charge_e": 1.01, "atoms'_Hirshfeld_moments_muB": [0.0, 0.2, 0.2], "moment_of_the_cell_muB": 1.0, "highest_filled_and_lowest_empty_level_on_the_mesh_from_the_vacuum_eV": [-4.39, -3.88], "binding_within_the_cluster_lifted_off_and_frozen_eV": 2.76, "binding_of_that_frozen_cluster_to_the_slab_eV": 4.34, "distance_to_its_periodic_image_ang": 7.0, "atoms_from_its_middle_ang": ["In -0.96 -2.56 -0.59", "In 1.19 2.53 -0.36", "In -0.24 0.03 0.95"], "nearest_slab_atoms_ang": ["P -0.83 -5.03 -1.63", "P -0.77 0.94 -1.71", "P 3.16 0.81 -1.57", "In -2.91 -0.60 -1.72", "In 1.18 -0.82 -1.80", "In 1.33 5.22 -1.74"]}}, "lone_adatom": {"binding_against_the_free_atom_eV": {"r²SCAN+rVV10": 2.12, "PBEsol": 2.13, "rev-vdW-DF2": 1.98}, "in_r²SCAN+rVV10": {"each_atom's_nearest_in_the_slab_ang": ["P 2.98, P 2.99, In 3.07"], "heights_over_the_clean_slab's_highest_atom_but_H_ang": [1.33], "largest_move_of_a_slab_atom_but_H_ang": 0.52, "bader_charge_e": 0.42, "atoms'_Hirshfeld_moments_muB": [0.4], "moment_of_the_cell_muB": 1.0, "highest_filled_and_lowest_empty_level_on_the_mesh_from_the_vacuum_eV": [-4.4, -3.71]}}, "free_atom's_unpaired_electrons": {"r²SCAN+rVV10": 1.0, "PBEsol": 1.0, "rev-vdW-DF2": 1.0, "HSE06+D3(BJ)": 1.0}, "clean_slab_in_r²SCAN+rVV10": {"band_edges_from_the_vacuum_on_a_2x2_mesh_through_Gamma_eV": [-5.41, -4.07]}, "other_runs": "Those of the lone adatom, the clean slab and the other references are in this pair's record of two atoms, and each smaller cluster's in its own.", "run_times": ["relaxations with a learned potential, and not DFT, 3 runs (63 atoms): 1 to 18 s each on one shared H100.", "search for a cluster's structures on the learned potential PET-MAD-S v1.6.0 (63 atoms): 247 s on 8 vCPUs (Intel Xeon).", "search for a cluster's structures on the learned potential PET-OMat-S v1.0.0 (63 atoms): 199 s on 8 vCPUs (Intel Xeon).", "r²SCAN+rVV10 points of a first look at a cluster, in the DFT code, 6 runs (63 atoms): 10 to 22 s each on one H100.", "r²SCAN+rVV10 points of a first look at a cluster (first steps chosen on PET-MAD-S v1.6.0, corrected to them), in the DFT code (63 atoms): 17 s on one H100.", "r²SCAN+rVV10 points of a first look at a cluster (first steps chosen on PET-OMat-S v1.0.0, corrected to them), in the DFT code, 2 runs (63 atoms): 16 s each on one H100.", "r²SCAN+rVV10 points that relax a cluster, with the search for lower states, in the DFT code (63 atoms): 27 s on one H100.", "PBEsol points that relax a cluster, with the search for lower states, in the DFT code (63 atoms): 16 s on one H100.", "rev-vdW-DF2 points that relax a cluster, with the search for lower states, in the DFT code (63 atoms): 18 s on one H100.", "r²SCAN+rVV10 single points of a cluster lifted off its slab, with the search for lower states, in the DFT code (3 atoms): 10 s on one H100."]}